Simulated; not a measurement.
{"property": "ideal tensile strength", "host": "TaN", "host_structure": "WC-type", "load": "tension along [1 0 -1 0]", "series": ["Ideal strengths of WC-type TaN", "The ideal strength of WC-type crystals in tension along [1 0 -1 0]"], "definition": "The crystal is stretched along [1 0 -1 0], which is z, with its atoms and the other five stresses relaxed. The x axis is along [-1 2 -1 0]. The ideal strength is the first peak of the true stress against the engineering strain, along a path that keeps the cell's periodicity and the symmetry that the load leaves. It is an upper bound for a crystal with no defects, and real ones usually fail far below it.", "method": "r²SCAN, PBEsol and RPBE each relaxed the crystal and followed its own path, in VASP 6.6.1 (a patched build), in a cell of 2 atoms with 9,261 k-points and Methfessel–Paxton smearing of 0.2 eV. All values are from plane waves to 600 eV and the PAW datasets Ta_sv_GW and N_GW_new. Stresses were corrected for the basis's Pulay stress. An optimiser of ours relaxed whatever the load's symmetry leaves free, until what was left should change the stress by about 1% or 0.02 GPa, though a point, even the peak, can be some 6% high where the crystal is about to give way. The highest point was then nudged, within that symmetry, and relaxed again more tightly. A fall of under 2% or 0.12 GPa isn't counted as a peak. The peak is the highest calculated point, so its strain can be off by half a step, and its stress can be about 2% low. The runs had no spin, and at the highest stress a start from parallel moments found no lower state. r²SCAN's path was tested near its highest stress, and further back if it was unstable there. The test took the phonons by finite displacements (Phonopy), at the 16 wavevectors of a supercell of 32 atoms with 216 k-points, and long waves in every direction from the elastic constants under that stress. It misses instabilities at other wavevectors, and any that has healed by that strain. Wavevectors are in the conventional cell's reciprocal vectors. There is no spin–orbit coupling, zero-point motion or temperature.", "known_errors": "On the cases calculated so far, the main method missed its check against published measurements, most of them taken from abstracts or at second hand: the limit in tension should be at least the strength of the best whiskers, nanowires and sheets, and was 2.4 times that at the median of 31 axes. But it was over 10% below in 5, mostly fcc metals along [1 1 0], whose measurements are themselves doubtful. Over all, the order was right in 84% of the pairs whose measurements differ by over 30%. In a sample of cases, a finer k-mesh with less smearing moved most peaks by under 1%, but several metals' by up to 7%. Where a curve pauses, the mesh can also decide whether that pause counts as the first peak, and so change the value severalfold. Single points in a second code, our DFT code, on the same structures gave most peak stresses within 2%, and all over 1 GPa within 6%. A metal's first slope is less certain than its peak. ", "peak_stress_GPa": {"r2SCAN": 66.9, "PBEsol": 67.1, "RPBE": 58.0}, "agreement": "The methods span 9.1 GPa, or 14% of their mean size.", "strain_at_the_peak_percent": {"r2SCAN": 20.0, "PBEsol": 20.0, "RPBE": 18.8}, "how_the_path_ends": {"r2SCAN, PBEsol and RPBE": "The stress passes through a smooth peak."}, "earlier_instability": "In r²SCAN no tested phonon or long wave is clearly unstable at a strain of 17.5%, where the stress is 99% of its highest.", "peak_stress_over_modulus_under_this_load_r2SCAN": 0.112, "unstrained_crystal": {"space_group": "P-6m2 (187)", "conventional_cell_to_which_the_indices_refer": {"r2SCAN": {"a_ang": 2.936, "c_ang": 2.885, "gamma": 120.0}, "PBEsol": {"a_ang": 2.925, "c_ang": 2.872, "gamma": 120.0}, "RPBE": {"a_ang": 2.964, "c_ang": 2.913, "gamma": 120.0}}, "modulus_under_this_load_from_the_elastic_constants_r2SCAN_GPa": 595, "the_same_from_a_parabola_through_the_path's_first_three_points_r2SCAN_GPa": 586, "structure_r2SCAN": {"cell_ang": [[-1.468, 0.0, 2.543], [2.936, 0.0, 0.0], [0.0, 2.885, 0.0]], "atoms_ang": ["Ta 0.000 0.000 0.000", "N 1.468 1.442 0.848"]}}, "path_r2SCAN": {"columns": ["strain_percent", "stress_GPa", "energy_meV_per_atom", "volume_change_percent", "strain_along_x_percent", "strain_along_y_percent", "the_Ta–N_bond_that_stretches_most_ang"], "rows": ["0.0 | -0.01 | 0.0 | 0.0 | 0.0 | 0.0 | 2.226", "1.0 | 5.8 | 1.9 | 0.6 | -0.3 | -0.1 | 2.236", "2.5 | 14.4 | 12.0 | 1.5 | -0.6 | -0.3 | 2.254", "5.0 | 27.7 | 47.1 | 3.2 | -1.1 | -0.6 | 2.284", "7.5 | 39.2 | 102.3 | 4.9 | -1.5 | -0.9 | 2.318", "10.0 | 49.0 | 174.6 | 6.8 | -1.9 | -1.1 | 2.356", "12.5 | 56.8 | 260.8 | 8.6 | -2.2 | -1.3 | 2.397", "15.0 | 62.7 | 357.7 | 10.6 | -2.5 | -1.4 | 2.446", "17.5 | 66.3 | 461.7 | 12.7 | -2.7 | -1.4 | 2.504", "20.0 | 66.9 | 569.3 | 15.2 | -2.9 | -1.1 | 2.58", "22.5 | 65.5 | 676.1 | 17.6 | -3.1 | -0.9 | 2.657"]}, "tests_of_stability_r2SCAN": {"columns": ["strain_percent", "lowest_phonon", "stiffness_of_the_softest_long_wave_GPa"], "rows": ["17.5 | 1.64 THz at q = (0, 0, 0.5) | 19.5"]}, "path_PBEsol_strain_percent_and_stress_GPa": "0.0 0.02; 1.0 5.72; 2.5 14.1; 5.0 27.2; 7.5 38.6; 10.0 48.4; 12.5 56.3; 15.0 62.2; 17.5 66.0; 20.0 67.1; 22.5 66.3; 25.0 56.9", "path_RPBE_strain_percent_and_stress_GPa": "0.0 -0.01; 1.0 5.21; 2.5 12.9; 5.0 24.8; 7.5 35.0; 10.0 43.6; 12.5 50.4; 15.0 55.2; 17.5 57.9; 18.8 58.0; 20.0 57.6; 21.2 56.9; 22.5 53.1", "at_the_highest_stress_r2SCAN": {"space_group": "Amm2 (38)", "stresses_xx_yy_zz_yz_xz_xy_GPa_tension_positive": [0.01, 0.06, 66.9, 0.0, 0.0, 0.0], "bonds_in_the_cell_with_their_lengths_unstrained_and_here_ang": ["2 Ta–N: 2.23 to 2.58", "4 Ta–N: 2.23 to 2.21"], "structure": {"cell_ang": [[-1.425, 0.0, 3.051], [2.85, 0.0, 0.0], [0.0, 2.852, 0.0]], "atoms_ang": ["Ta 0.000 0.000 0.058", "N 1.425 1.426 0.959"]}}, "run_times": ["r²SCAN relaxation of the crystal, in VASP (2 atoms): 229 s on 16 vCPUs (AMD EPYC).", "r²SCAN relaxations along the path, in VASP, 2 runs (2 atoms): 281 to 1,269 s each on 16 vCPUs (AMD EPYC).", "r²SCAN single point at the peak, and a trial of moments, in VASP (2 atoms): 255 s on 16 vCPUs (AMD EPYC).", "r²SCAN phonons and stiffness of the unstrained crystal, in VASP (32 atoms): 5,324 s on 32 vCPUs (AMD EPYC).", "r²SCAN phonons and stiffness of the strained crystal, in VASP (32 atoms): 5,248 s on 32 vCPUs (Intel Xeon).", "PBEsol relaxation of the crystal, in VASP (2 atoms): 56 s on 16 vCPUs (AMD EPYC).", "PBEsol relaxations along the path, in VASP (2 atoms): 731 s on 16 vCPUs (AMD EPYC).", "RPBE relaxation of the crystal, in VASP (2 atoms): 53 s on 16 vCPUs (AMD EPYC).", "RPBE relaxations along the path, in VASP (2 atoms): 875 s on 16 vCPUs (Intel Xeon)."]}